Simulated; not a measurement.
{"series": "Reactions with BCl3 in the gas: exchange of ligands, by its B–Cl, at a precursor's F", "what_changes": "the precursor, which may be a fragment of one or the product of its earlier exchanges, and may never have been made", "about": "These values are gathered from the members' own records, and the series may have further members that aren't given here. A pair of members is compared in the methods that have both. The methods disagree on it if two put it in opposite orders, each by more than any stated margin, and it's otherwise too close to tell if one is within that margin. Signs are counted likewise. A percentage is null where the mean size is within the margin. Agreement between methods doesn't show that they're right.", "quantities": [{"quantity": "the reaction's enthalpy at 298 K, in kJ/mol", "methods_and_checks": ["Single points in def2-TZVPD in PySCF, on ωB97X-D3(BJ) structures (or in a few cases ωB97X-V's) that the learned potential OrbMol-v2 proposed, with harmonic thermal terms. Each is one reaction of free molecules in the gas, which was listed by rule, and the pair may react faster in another way. Against measurements on small molecules, ωB97M-V missed three of our five marks. Its reaction enthalpies are off by 7 kJ/mol on average (8%) in 27 cases with no transition metal, which passed, and by 20 (24%) in 14 with one, which missed. Its 16 rates of abstraction are off threefold on average, which passed. Its 12 other rates are off twentyfold, and their changes between like cases by 106%, which missed. The worst are its only two of transition metals: Ti(NMe2)4 with NH3 is ten million times too slow, for no known reason, and Fe(CO)4 with H2, which changes spin, 20,000 times too fast. Its 20 activation energies are off by 7 kJ/mol (42%), which missed. In that order CCSD(T), which lacks that Ti case, is off by 6%, 16%, elevenfold, eightfold and 21%. Four more cases have no calculated rate. Nearly all the rates are of silanes and germanes, and none is of Mo, W, Ru, Rh or Ir, nor of an exchange between centres, a silylation, an addition to an oxo or a transfer of O."], "members": [{"member": "AlF3 + BCl3 → AlClF2 + BCl2F", "ωB97M-V": -39.2, "PW6B95-D3(BJ)": -38.2, "PBE0-D3(BJ)": -37.2, "r²SCAN-D4": -38.7}, {"member": "BF3 + BCl3 → BClF2 + BCl2F", "ωB97M-V": 2.5, "PW6B95-D3(BJ)": 5.2, "PBE0-D3(BJ)": 5.7, "r²SCAN-D4": 2.9}, {"member": "GaF3 + BCl3 → GaClF2 + BCl2F", "ωB97M-V": -96.2, "PW6B95-D3(BJ)": -96.0, "PBE0-D3(BJ)": -93.6, "r²SCAN-D4": -94.7}, {"member": "HfF4 + BCl3 → HfClF3 + BCl2F", "note": "Its own record has doubts.", "ωB97M-V": -39.6, "PW6B95-D3(BJ)": -40.5, "PBE0-D3(BJ)": -37.8, "r²SCAN-D4": -39.1}, {"member": "InF3 + BCl3 → InClF2 + BCl2F", "ωB97M-V": -122.3, "PW6B95-D3(BJ)": -123.4, "PBE0-D3(BJ)": -120.5, "r²SCAN-D4": -120.0}, {"member": "IrF6 + BCl3 → IrClF5 + BCl2F (IrF6 as a quartet) (IrClF5 as a quartet)", "note": "Its own record has doubts.", "ωB97M-V": -91.1, "PW6B95-D3(BJ)": -101.2, "PBE0-D3(BJ)": -95.2, "r²SCAN-D4": -94.1}, {"member": "MoF5 + BCl3 → MoClF4 + BCl2F", "note": "Its own record has doubts.", "ωB97M-V": -61.6, "PW6B95-D3(BJ)": -67.7, "PBE0-D3(BJ)": -63.4, "r²SCAN-D4": -63.7}, {"member": "MoF6 + BCl3 → MoClF5 + BCl2F", "ωB97M-V": -27.0, "PW6B95-D3(BJ)": -37.6, "PBE0-D3(BJ)": -32.5, "r²SCAN-D4": -32.4}, {"member": "MoO2F2 + BCl3 → MoO2ClF + BCl2F", "ωB97M-V": -59.0, "PW6B95-D3(BJ)": -63.6, "PBE0-D3(BJ)": -60.0, "r²SCAN-D4": -59.1}, {"member": "MoOF4 + BCl3 → MoOClF3 + BCl2F", "ωB97M-V": -39.5, "PW6B95-D3(BJ)": -46.2, "PBE0-D3(BJ)": -41.9, "r²SCAN-D4": -40.7}, {"member": "NbF5 + BCl3 → NbClF4 + BCl2F", "note": "Its own record has doubts.", "ωB97M-V": -30.2, "PW6B95-D3(BJ)": -35.6, "PBE0-D3(BJ)": -31.5, "r²SCAN-D4": -32.4}, {"member": "PtF6 + BCl3 → PtClF5 + BCl2F (PtF6 as a triplet) (PtClF5 as a triplet)", "note": "Its own record has doubts.", "ωB97M-V": -140.5, "PW6B95-D3(BJ)": -145.7, "PBE0-D3(BJ)": -137.6, "r²SCAN-D4": -132.2}, {"member": "ReF6 + BCl3 → ReClF5 + BCl2F", "note": "Its own record has doubts.", "ωB97M-V": -49.5, "PW6B95-D3(BJ)": -57.4, "PBE0-D3(BJ)": -53.1, "r²SCAN-D4": -53.5}, {"member": "RhF6 + BCl3 → RhClF5 + BCl2F (RhF6 as a quartet) (RhClF5 as a quartet)", "note": "Its own record has doubts.", "ωB97M-V": -114.3, "PW6B95-D3(BJ)": -108.4, "PBE0-D3(BJ)": -94.9, "r²SCAN-D4": -90.0}, {"member": "RuF5 + BCl3 → RuClF4 + BCl2F (RuF5 as a quartet) (RuClF4 as a quartet)", "ωB97M-V": -121.1, "PW6B95-D3(BJ)": -127.8, "PBE0-D3(BJ)": -121.4, "r²SCAN-D4": -118.4}, {"member": "RuOF4 + BCl3 → RuOClF3 + BCl2F", "note": "Its own record has doubts.", "ωB97M-V": -98.2, "PW6B95-D3(BJ)": -104.2, "PBE0-D3(BJ)": -99.1, "r²SCAN-D4": -95.7}, {"member": "SiF4 + BCl3 → SiClF3 + BCl2F", "ωB97M-V": -8.0, "PW6B95-D3(BJ)": -6.6, "PBE0-D3(BJ)": -6.3, "r²SCAN-D4": -5.9}, {"member": "TaF5 + BCl3 → TaClF4 + BCl2F", "note": "Its own record has doubts.", "ωB97M-V": -29.3, "PW6B95-D3(BJ)": -33.1, "PBE0-D3(BJ)": -29.6, "r²SCAN-D4": -29.9}, {"member": "TiF4 + BCl3 → TiClF3 + BCl2F", "note": "Its own record has doubts.", "ωB97M-V": -31.8, "PW6B95-D3(BJ)": -35.6, "PBE0-D3(BJ)": -31.4, "r²SCAN-D4": -34.1}, {"member": "WF6 + BCl3 → WClF5 + BCl2F", "ωB97M-V": -18.9, "PW6B95-D3(BJ)": -26.7, "PBE0-D3(BJ)": -22.8, "r²SCAN-D4": -22.7}, {"member": "WOF4 + BCl3 → WOClF3 + BCl2F", "ωB97M-V": -33.8, "PW6B95-D3(BJ)": -38.8, "PBE0-D3(BJ)": -35.4, "r²SCAN-D4": -34.4}, {"member": "ZrF4 + BCl3 → ZrClF3 + BCl2F", "note": "Its own record has doubts.", "ωB97M-V": -37.6, "PW6B95-D3(BJ)": -39.6, "PBE0-D3(BJ)": -36.6, "r²SCAN-D4": -38.3}], "agreement": {"margin": 4.0, "all methods": {"on_each_member's_sign": {"agree": 21, "disagree": 0, "too_close_to_tell": 1}, "on_each_pair's_order": {"agree": 198, "disagree": 4, "too_close_to_tell": 29}}, "PW6B95-D3(BJ) against ωB97M-V": {"on_each_member's_sign": {"agree": 21, "disagree": 0, "too_close_to_tell": 1}, "on_each_pair's_order": {"agree": 201, "disagree": 1, "too_close_to_tell": 29}, "mean_difference": -3.75, "mean_absolute_difference_as_percent_of_the_mean_size": 8.1, "mean_absolute_difference_in_changes_between_members_as_percent_of_their_mean_size": 10.4}, "PBE0-D3(BJ) against ωB97M-V": {"on_each_member's_sign": {"agree": 21, "disagree": 0, "too_close_to_tell": 1}, "on_each_pair's_order": {"agree": 205, "disagree": 1, "too_close_to_tell": 25}, "mean_difference": 0.459, "mean_absolute_difference_as_percent_of_the_mean_size": 4.9, "mean_absolute_difference_in_changes_between_members_as_percent_of_their_mean_size": 9.6}, "r²SCAN-D4 against ωB97M-V": {"on_each_member's_sign": {"agree": 21, "disagree": 0, "too_close_to_tell": 1}, "on_each_pair's_order": {"agree": 207, "disagree": 3, "too_close_to_tell": 21}, "mean_difference": 0.868, "mean_absolute_difference_as_percent_of_the_mean_size": 5.5, "mean_absolute_difference_in_changes_between_members_as_percent_of_their_mean_size": 11.3}}}, {"quantity": "the enthalpy of the fastest path's highest saddle over the free reactants at 298 K, in kJ/mol", "methods_and_checks": ["Single points in def2-TZVPD in PySCF, on ωB97X-D3(BJ) structures (or in a few cases ωB97X-V's) that the learned potential OrbMol-v2 proposed, with harmonic thermal terms. Each is one reaction of free molecules in the gas, which was listed by rule, and the pair may react faster in another way. Against measurements on small molecules, ωB97M-V missed three of our five marks. Its reaction enthalpies are off by 7 kJ/mol on average (8%) in 27 cases with no transition metal, which passed, and by 20 (24%) in 14 with one, which missed. Its 16 rates of abstraction are off threefold on average, which passed. Its 12 other rates are off twentyfold, and their changes between like cases by 106%, which missed. The worst are its only two of transition metals: Ti(NMe2)4 with NH3 is ten million times too slow, for no known reason, and Fe(CO)4 with H2, which changes spin, 20,000 times too fast. Its 20 activation energies are off by 7 kJ/mol (42%), which missed. In that order CCSD(T), which lacks that Ti case, is off by 6%, 16%, elevenfold, eightfold and 21%. Four more cases have no calculated rate. Nearly all the rates are of silanes and germanes, and none is of Mo, W, Ru, Rh or Ir, nor of an exchange between centres, a silylation, an addition to an oxo or a transfer of O."], "members": [{"member": "BF3 + BCl3 → BClF2 + BCl2F", "ωB97M-V": 54.5, "PW6B95-D3(BJ)": 60.6, "PBE0-D3(BJ)": 57.7, "r²SCAN-D4": 52.7}, {"member": "HfF4 + BCl3 → HfClF3 + BCl2F", "note": "Its own record has doubts.", "ωB97M-V": -15.3, "PW6B95-D3(BJ)": -10.0, "PBE0-D3(BJ)": -8.0, "r²SCAN-D4": -13.4}, {"member": "IrF6 + BCl3 → IrClF5 + BCl2F (IrF6 as a quartet) (IrClF5 as a quartet)", "note": "Its own record has doubts.", "ωB97M-V": 47.8, "PW6B95-D3(BJ)": 55.7, "PBE0-D3(BJ)": 83.4, "r²SCAN-D4": 106.7}, {"member": "MoF5 + BCl3 → MoClF4 + BCl2F", "note": "Its own record has doubts.", "ωB97M-V": -19.1, "PW6B95-D3(BJ)": -15.2, "PBE0-D3(BJ)": -12.7, "r²SCAN-D4": -19.6}, {"member": "MoF6 + BCl3 → MoClF5 + BCl2F", "ωB97M-V": 62.6, "PW6B95-D3(BJ)": 63.1, "PBE0-D3(BJ)": 68.6, "r²SCAN-D4": 61.6}, {"member": "MoO2F2 + BCl3 → MoO2ClF + BCl2F", "ωB97M-V": 9.2, "PW6B95-D3(BJ)": 12.8, "PBE0-D3(BJ)": 14.2, "r²SCAN-D4": 11.1}, {"member": "MoOF4 + BCl3 → MoOClF3 + BCl2F", "ωB97M-V": 9.5, "PW6B95-D3(BJ)": 8.0, "PBE0-D3(BJ)": 13.2, "r²SCAN-D4": 8.9}, {"member": "NbF5 + BCl3 → NbClF4 + BCl2F", "note": "Its own record has doubts.", "ωB97M-V": -6.8, "PW6B95-D3(BJ)": -0.9, "PBE0-D3(BJ)": 1.7, "r²SCAN-D4": -3.7}, {"member": "PtF6 + BCl3 → PtClF5 + BCl2F (PtF6 as a triplet) (PtClF5 as a triplet)", "note": "Its own record has doubts.", "ωB97M-V": -76.3, "PW6B95-D3(BJ)": -52.9, "PBE0-D3(BJ)": -31.1, "r²SCAN-D4": 2.2}, {"member": "ReF6 + BCl3 → ReClF5 + BCl2F", "note": "Its own record has doubts.", "ωB97M-V": 78.7, "PW6B95-D3(BJ)": 80.5, "PBE0-D3(BJ)": 85.3, "r²SCAN-D4": 79.7}, {"member": "RhF6 + BCl3 → RhClF5 + BCl2F (RhF6 as a quartet) (RhClF5 as a quartet)", "note": "Its own record has doubts.", "ωB97M-V": -78.6, "PW6B95-D3(BJ)": -69.0, "PBE0-D3(BJ)": -47.9, "r²SCAN-D4": 13.6}, {"member": "RuOF4 + BCl3 → RuOClF3 + BCl2F", "note": "Its own record has doubts.", "ωB97M-V": 16.2, "PW6B95-D3(BJ)": 22.7, "PBE0-D3(BJ)": 26.1, "r²SCAN-D4": 17.4}, {"member": "SiF4 + BCl3 → SiClF3 + BCl2F", "ωB97M-V": 106.1, "PW6B95-D3(BJ)": 108.7, "PBE0-D3(BJ)": 108.6, "r²SCAN-D4": 107.4}, {"member": "TaF5 + BCl3 → TaClF4 + BCl2F", "note": "Its own record has doubts.", "ωB97M-V": -32.6, "PW6B95-D3(BJ)": -27.9, "PBE0-D3(BJ)": -24.8, "r²SCAN-D4": -29.6}, {"member": "TiF4 + BCl3 → TiClF3 + BCl2F", "note": "Its own record has doubts.", "ωB97M-V": 13.6, "PW6B95-D3(BJ)": 17.6, "PBE0-D3(BJ)": 18.6, "r²SCAN-D4": 13.6}, {"member": "WF6 + BCl3 → WClF5 + BCl2F", "ωB97M-V": 76.1, "PW6B95-D3(BJ)": 77.3, "PBE0-D3(BJ)": 81.8, "r²SCAN-D4": 74.7}, {"member": "WOF4 + BCl3 → WOClF3 + BCl2F", "ωB97M-V": 14.9, "PW6B95-D3(BJ)": 15.1, "PBE0-D3(BJ)": 20.5, "r²SCAN-D4": 15.2}, {"member": "ZrF4 + BCl3 → ZrClF3 + BCl2F", "note": "Its own record has doubts.", "ωB97M-V": -12.7, "PW6B95-D3(BJ)": -7.5, "PBE0-D3(BJ)": -6.2, "r²SCAN-D4": -10.9}], "agreement": {"margin": 4.0, "all methods": {"on_each_member's_sign": {"agree": 15, "disagree": 1, "too_close_to_tell": 2}, "on_each_pair's_order": {"agree": 122, "disagree": 16, "too_close_to_tell": 15}}, "PW6B95-D3(BJ) against ωB97M-V": {"on_each_member's_sign": {"agree": 17, "disagree": 0, "too_close_to_tell": 1}, "on_each_pair's_order": {"agree": 143, "disagree": 0, "too_close_to_tell": 10}, "mean_difference": 5.05, "mean_absolute_difference_as_percent_of_the_mean_size": 12.9, "mean_absolute_difference_in_changes_between_members_as_percent_of_their_mean_size": 8.9}, "PBE0-D3(BJ) against ωB97M-V": {"on_each_member's_sign": {"agree": 17, "disagree": 0, "too_close_to_tell": 1}, "on_each_pair's_order": {"agree": 141, "disagree": 2, "too_close_to_tell": 10}, "mean_difference": 11.2, "mean_absolute_difference_as_percent_of_the_mean_size": 27.5, "mean_absolute_difference_in_changes_between_members_as_percent_of_their_mean_size": 18.7}, "r²SCAN-D4 against ωB97M-V": {"on_each_member's_sign": {"agree": 15, "disagree": 1, "too_close_to_tell": 2}, "on_each_pair's_order": {"agree": 124, "disagree": 15, "too_close_to_tell": 14}, "mean_difference": 13.3, "mean_absolute_difference_as_percent_of_the_mean_size": 34.3, "mean_absolute_difference_in_changes_between_members_as_percent_of_their_mean_size": 41.0}}}]}